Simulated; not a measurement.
{"formula": "Ba4InNbO8", "space_group": "Cmmm", "property": "lattice thermal conductivity", "of": {"temperature_K": 300}, "method": {"name": "the phonons' Boltzmann equation with three-phonon, four-phonon and isotope scattering, and wave-like tunnelling between branches, on forces from r²SCAN", "program": "The DFT code, phono3py 4.13 and FourPhonon 1.3, with our own scripts for the force constants", "known_error": "In our test of r²SCAN near 300 K on 44 crystals that are bonded in three dimensions, it lay typically 13% above single crystals' measured values and 50% above polycrystals', and one in ten was off by a factor of 2."}, "notes": ["The crystal is taken as perfectly ordered, and any mixing of its elements on one kind of site, as in a solid solution, would usually lower the conductivity, and greatly if their masses differ widely.", "The conductivity is a mean over directions, for the perfect lattice as it is at 0 K, whether or not that survives to this temperature.", "The force constants were fitted to the forces in 100 randomly displaced supercells, with Born charges found by perturbation theory with r²SCAN.", "The strongest bonds set the cubic forces' share, which says little of a loosely held atom.", "The carriers' medians are weighted by the heat that each mode carries, and that of the free path needn't be the product of the other two. These medians follow whichever modes still carry the heat, so more scattering can raise them.", "Branches are counted from the lowest at each wavevector.", "The phonons' mesh has 486 wavevectors, and a listed mode's share of the heat is that of all its equivalent wavevectors together. The modes nearest Γ also stand for the longer waves that the mesh misses, so their shares, and those of the lowest frequencies, depend on the mesh.", "Tunnelling between branches is in the conductivity, and is left out of the shares of the heat and of the medians.", "An element's sites are numbered in the order in which the structure lists them.", "Wavevectors q are in the reciprocal axes of the conventional cell. After ≡ comes the shortest equivalent one.", "The remaining notes are on the crystal's structure and ground state.", "In a wide-gap oxide of Ti, V, Nb, Ta, Mo or W, the gap in r²SCAN is typically 0 to 15% below the measured edge of absorption, by our tests."], "structure": {"cell": {"a": 5.885, "b": 13.357, "c": 5.899}, "sites": [["Ba", "4i", 0, 0.3535, 0], ["Ba", "4j", 0, 0.1455, 0.5], ["In", "2a", 0, 0, 0], ["Nb", "2c", 0.5, 0, 0.5], ["O", "4i", 0, 0.161, 0], ["O", "4j", 0, 0.3482, 0.5], ["O", "8o", 0.261, 0, 0.2637]], "relaxed_in": "r²SCAN", "starting_structure": "a guess, made by putting other elements into another crystal's structure, and relaxing or resizing it with learned potentials"}, "values": {"conductivity_W_per_m_K": 3.0, "conductivity_by_axis_W_per_m_K": {"a": 3.3, "b": 2.7, "c": 3.1}, "isotopically_pure_conductivity_W_per_m_K": 3.0, "conductivity_in_100_nm_grains_W_per_m_K": 2.2, "conductivity_by_axis_within_one_100_nm_grain_W_per_m_K": {"a": 2.4, "b": 1.9, "c": 2.3}, "frequency_below_which_heat_is_carried_in_100_nm_grains_cm-1": {"50%": 62, "90%": 272}, "percent_of_heat_by_the_lowest_three_branches_in_100_nm_grains": 55, "lattice_thermal_diffusivity_mm2_per_s": 1.4, "isochoric_heat_capacity_MJ_per_m3_K": 2.14, "heat_carriers": {"median_free_path_nm": 32, "median_speed_km_per_s": 2.6, "median_lifetime_ps": 9.6, "percent_of_heat_capacity_that_carries_half_the_heat": 0.61}, "frequency_below_which_heat_is_carried_cm-1": {"50%": 50, "90%": 217}, "percent_of_heat_by_frequency_cm-1": {"0 to 50": 50, "50 to 100": 23, "100 to 150": 9, "150 to 200": 6, "200 to 250": 3, "250 to 300": 2, "300 to 350": 1, "350 to 400": 1, "over 400": 4}, "percent_of_heat_by_branch": {"1": 24, "2": 23, "3": 21, "4": 1, "5": 0, "6": 0, "7 to 42": 30}, "modes_that_carry_the_most_heat": [{"branch": 3, "at": "q = (1/9, 0, 0)", "equivalent_wavevectors": 2, "frequency_cm-1": 33, "speed_km_per_s": 5.0, "lifetime_ps": 32, "percent_of_heat": 3.6}, {"branch": 3, "at": "q = (0, 0, 1/9)", "equivalent_wavevectors": 2, "frequency_cm-1": 33, "speed_km_per_s": 5.1, "lifetime_ps": 30, "percent_of_heat": 3.4}, {"branch": 3, "at": "q = (1/9, 0, 1/9)", "equivalent_wavevectors": 4, "frequency_cm-1": 47, "speed_km_per_s": 4.9, "lifetime_ps": 17, "percent_of_heat": 3.2}, {"branch": 3, "at": "q = (1/9, 1/3, 0)", "equivalent_wavevectors": 4, "frequency_cm-1": 54, "speed_km_per_s": 4.9, "lifetime_ps": 14, "percent_of_heat": 3.1}, {"branch": 3, "at": "q = (1/9, 1/3, 1/9)", "equivalent_wavevectors": 8, "frequency_cm-1": 62, "speed_km_per_s": 4.7, "lifetime_ps": 7.5, "percent_of_heat": 2.7}, {"branch": 1, "at": "q = (1/9, 0, 0)", "equivalent_wavevectors": 2, "frequency_cm-1": 17, "speed_km_per_s": 2.7, "lifetime_ps": 77, "percent_of_heat": 2.5}, {"branch": 2, "at": "q = (0, 1/3, 0)", "equivalent_wavevectors": 2, "frequency_cm-1": 22, "speed_km_per_s": 2.5, "lifetime_ps": 59, "percent_of_heat": 2.4}, {"branch": 1, "at": "q = (1/9, 0, 1/9)", "equivalent_wavevectors": 4, "frequency_cm-1": 24, "speed_km_per_s": 2.8, "lifetime_ps": 35, "percent_of_heat": 2.2}], "heat_capacity_weighted_anharmonic_linewidth_percent_of_frequency": 3.5, "cubic_forces_at_classical_thermal_displacements_percent_of_harmonic": 16, "four_phonon_percent_of_heat_carrying_phonons_scattering": 14, "tunnelling_percent_of_conductivity": 12}, "ground_state": {"method": "r²SCAN", "program": "dft", "energy_above_hull_meV_per_atom": 0, "magnetic_order": "none"}, "notes_on_the_results": {"notes": ["The conductivity would be 18% higher without four-phonon scattering, and 1% lower in the relaxation-time approximation.", "Our own correction for the longest sound waves, which phono3py's mesh samples poorly, gives 14% of the conductivity.", "The grains' walls are taken to scatter every phonon. The conductivity in grains includes 0.36 W/(m K) of tunnelling, which was calculated again with the walls' scattering added to the modes' widths. The values by axis within one grain include tunnelling.", "Tunnelling isn't calculated again for the mean values without four-phonon scattering and with one isotope of each element, but is held at 0.35 W/(m K).", "By the fitted force constants, the lowest optical mode at Γ is 64 cm⁻¹, moving the atoms mostly along c, with 63% of its kinetic energy on Ba (61% on Ba2) and 37% on O (19% on O1); and the lowest mode of the waves that double the cell, at the zone-boundary point q = (1, 0, 0) ≡ (0, 1, 0), is 51 cm⁻¹, moving the atoms mostly along a, with 59% of its kinetic energy on Ba (31% on Ba2 and 28% on Ba1), 15% on In, 13% on O and 12% on Nb. A mode can be low because its atoms are heavy, so these shares needn't show which atom is held most loosely.", "A separate calculation of its harmonic spectrum, by frozen waves, found no imaginary mode at its own wavevectors."]}, "run_times": {"this_property": ["Drawing of randomly displaced supercells: 2 s on 4 vCPUs (Intel Xeon).", "r²SCAN single point, 60 runs: from 9 s (56 atoms, 6 k-points) to 22 s (70 atoms, 9 k-points) on 16 vCPUs (AMD EPYC), summing to 15 min.", "r²SCAN single point, 44 runs: from 13 s (56 atoms, 3 k-points) to 30 s (56 atoms, 4 k-points) on 4 vCPUs (AMD EPYC), summing to 15 min.", "r²SCAN DFPT permittivity and Born charges with their ground state (14 atoms, 36 k-points, further k-points of its own for the field's response): 12 s on 16 vCPUs (AMD EPYC).", "phono3py and FourPhonon, phonon Boltzmann transport with three-phonon scattering and randomly sampled four-phonon processes, after a fit of force constants to given forces (14 atoms, 486 three-phonon q-points): 4.0 min on 16 vCPUs (Intel Xeon).", "Together these used 6.0 vCPU-hours."]}}